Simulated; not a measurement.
{"subject": "Diffusion of C as an interstitial along the Σ5 (310)[001] symmetric tilt boundary of NiAl (CsCl type)", "series": ["Interstitials diffusing along the Σ5 (310)[001] symmetric tilt boundary of NiAl (CsCl type), in which the moving element changes", "Diffusion of C as an interstitial along grain boundaries of NiAl (CsCl type), in which the boundary changes"], "method": "Plane-wave PAW r²SCAN, at a cutoff of 480 eV, with no spin–orbit coupling, zero-point energy, tunnelling or entropy. The periodic cell has 168 sites and one defect, 8.6 Å from its images. Its size is fixed, as are the atoms at its second boundary, 13.1 Å away. The perfect crystal's cell has 128 sites, and meshes that are about as dense. A learned potential proposed the defect's forms and the hops between them, some of several atoms at once, within about 4.5 Å of the boundary. An optimiser of ours then relaxed on r²SCAN's forces the forms that might be lowest, and the forms and saddles of the lowest routes, aiming at 0.03 eV/Å, on 5 k-points and with a Gaussian smearing of 0.25 eV. Those runs had no spin. Hops in which atoms pass from site to site in a ring round the cell, or that take an antisite about half its width from the rest of the defect, were left out. Each relaxed hop was traced from end to end, in steps that move no atom by more than about 1 Å, so a short one may have no points but its ends and its top. No frequencies were calculated. Each energy is a single point on 28 k-points, with a search for lower electronic states, extrapolated from a smearing of 0.15 eV. There the program solves a few k-points and interpolates to the rest, and the search's trials take a coarser mesh. The other methods are such single points on r²SCAN's deciding structures, on 28 k-points, scaled to their own volume of NiAl: PBEsol (390 eV, lengths × 0.9993) and RPBE (390 eV, lengths × 1.0186). Lengths, charges and moments are r²SCAN's. A route is a chain of hops that carries C on without end, at least partly along the named direction, and its migration barrier is its highest point over that defect's lowest form. Each migration barrier counts from the lowest state in its own cell, so where the boundary binds the mover it can have a higher one than the crystal and still carry more.", "known_errors": "In random cases without a gap, a second search, twice as hard and on another potential, changed the easiest direction's value by 0.03 eV on average (2% of the mean value), and by over 0.1 eV in 4 of 32, and the other direction's by 0.02 eV on average (1% of the mean value), and by over 0.1 eV in 3 of 32. In tests, mostly of metals' grain boundaries, a new search in a cell of about twice the area changed the easiest direction's value by 0.15 eV on average (8% of the mean value), and by over 0.1 eV in 7 of 12, and the other direction's by 0.13 eV on average (6% of the mean value), and by over 0.1 eV in 3 of 11. One ordered boundary or interface at 0 K isn't a real one, which is more disordered and has many routes.", "lab_check": "Too few measurements could be compared to pass or fail our migration barriers in conducting compounds. The mean error of r²SCAN was 1.56 eV for 3 loosely measured activation energies of guests in films of TiN (205% of their size, with all of ours too high). Such measurements disagree widely, and a film may have open gaps between its grains.", "clean_boundary": {"method": "r²SCAN", "crystal": "CsCl type", "sigma": 5, "disorientation_deg": 36.87, "energy_J_m2": 1.22, "excess_volume_A": 0.39, "work_of_separation_J_m2": 3.52, "roomiest_hole_radius_A": 2.18, "roomiest_hole_radius_in_the_bulk_A": 1.6, "repeat_in_coincidence_cells": 1, "found_by": "A search of 664 trials on interatomic potentials, ranked by the learned PET-MAD, varied the grains' slide, the boundary's number of atoms and its repeat, at the crystal's composition. r²SCAN relaxed the lowest candidates, and this is the lowest of those that ended soundly, or the simplest that ties with it."}, "in_the_perfect_crystal": [{"defect": "C as an interstitial", "searched": {"PET-MAD": {"starts": 23, "forms": 2, "paths": 14}, "r²SCAN": {"forms": 2, "paths": 1}}, "forms": [{"form": "A", "C": {"neighbours_A": {"Al": [1.86, 1.86], "Ni": [1.95, 1.95, 1.95, 1.95]}, "next_atom_beyond_those_A": 3.22, "Voronoi_volume_A3": 7.1}, "over_the_lowest_form_eV": {"r²SCAN": 0.0}}, {"form": "B", "C": {"neighbours_A": {"Ni": [1.8, 1.8], "Al": [2.04, 2.04, 2.04, 2.04]}, "next_atom_beyond_those_A": 3.25, "Voronoi_volume_A3": 7.5, "Bader_charge_e": -2.45}, "over_the_lowest_form_eV": {"r²SCAN": 0.06}}], "main_hops": [{"hop": 1, "between_forms": ["B", "A"], "atoms_that_move_A": [["C", 1.43]], "C_at_the_top": {"neighbours_A": {"Ni": [1.85, 1.85], "Al": [1.92, 1.92]}, "next_atom_beyond_those_A": 2.41, "Voronoi_volume_A3": 7.9, "Bader_charge_e": -2.1}, "top_over_its_two_ends_eV": {"r²SCAN": [0.37, 0.43]}, "top_over_the_lowest_form_eV": {"r²SCAN": 0.43}}], "lowest_route_in_any_direction": {"hops_in_a_repeat": 2, "repeat_A": 2.86, "highest_hop": 1, "migration_barrier_eV": {"r²SCAN": 0.43, "PBEsol": 0.42, "RPBE": 0.41}}}], "at_the_boundary": [{"defect": "C as an interstitial", "searched": {"PET-MAD": {"starts": 119, "forms": 29, "paths": 102}, "r²SCAN": {"forms": 7, "paths": 8, "further_tops_looked_at": 3}}, "forms": [{"form": "A", "C": {"height_A": 0.0, "neighbours_A": {"Ni": [2.05, 2.05, 2.05, 2.05, 2.11, 2.11], "Al": [2.2, 2.2]}, "next_atom_beyond_those_A": 2.96, "Voronoi_volume_A3": 7.8}, "over_the_lowest_form_eV": {"r²SCAN": 0.0}}, {"form": "B", "C": {"height_A": 0.0, "neighbours_A": {"Ni": [2.1, 2.1], "Al": [2.16, 2.16, 2.16, 2.16, 2.27, 2.28]}, "next_atom_beyond_those_A": 2.96, "Voronoi_volume_A3": 8.6}, "over_the_lowest_form_eV": {"r²SCAN": 0.25}}, {"form": "C", "C": {"height_A": 0.0, "neighbours_A": {"Ni": [1.83, 1.84, 1.84]}, "next_atom_beyond_those_A": 2.39, "Voronoi_volume_A3": 9.5}, "over_the_lowest_form_eV": {"r²SCAN": 0.39}}, {"form": "D", "C": {"height_A": 1.63, "neighbours_A": {"Ni": [1.83, 1.83], "Al": [1.98, 2.02, 2.12, 2.32]}, "next_atom_beyond_those_A": 3.08, "Voronoi_volume_A3": 8.4}, "over_the_lowest_form_eV": {"r²SCAN": 1.05}}, {"form": "E", "C": {"height_A": 1.77, "neighbours_A": {"Al": [1.93, 1.94], "Ni": [1.96, 1.97, 2.02, 2.09]}, "next_atom_beyond_those_A": 3.03, "Voronoi_volume_A3": 8.5}, "atoms_between_sites": ["Al", "C"], "host_atoms_well_off_their_sites": 1, "over_the_lowest_form_eV": {"r²SCAN": 1.55}}, {"form": "F", "C": {"height_A": 1.43, "neighbours_A": {"Ni": [1.84, 1.88], "Al": [2.0, 2.0, 2.08, 2.08]}, "next_atom_beyond_those_A": 3.16, "Voronoi_volume_A3": 7.9}, "over_the_lowest_form_eV": {"r²SCAN": 1.56}}], "main_hops": [{"hop": 1, "between_forms": ["A", "C"], "atoms_that_move_A": [["C", 1.45]], "C_at_the_top": {"height_A": 0.0, "neighbours_A": {"Ni": [1.88, 1.88, 1.91], "Al": [2.17, 2.17]}, "next_atom_beyond_those_A": 2.74, "Voronoi_volume_A3": 9.3}, "top_over_its_two_ends_eV": {"r²SCAN": [0.54, 0.15]}, "top_over_the_lowest_form_eV": {"r²SCAN": 0.54}}, {"hop": 2, "between_forms": ["A", "D"], "atoms_that_move_A": [["C", 4.07]], "C_at_the_top": {"height_A": 1.07, "neighbours_A": {"Ni": [1.86, 1.86], "Al": [1.95, 2.01]}, "next_atom_beyond_those_A": 2.34, "Voronoi_volume_A3": 8.7}, "top_over_its_two_ends_eV": {"r²SCAN": [1.77, 0.71]}, "top_over_the_lowest_form_eV": {"r²SCAN": 1.77}}, {"hop": 3, "between_forms": ["F", "E"], "atoms_that_move_A": [["C", 1.3], ["Al", 1.23]], "C_at_the_top": {"height_A": 1.72, "neighbours_A": {"Ni": [1.92, 2.03, 2.03], "Al": [1.97, 2.0, 2.27]}, "next_atom_beyond_those_A": 2.68, "Voronoi_volume_A3": 8.6}, "top_over_its_two_ends_eV": {"r²SCAN": [0.22, 0.22]}, "top_over_the_lowest_form_eV": {"r²SCAN": 1.78}}, {"hop": 4, "between_forms": ["E", "C"], "atoms_that_move_A": [["C", 1.86], ["Al", 1.24]], "C_at_the_top": {"height_A": 1.13, "neighbours_A": {"Ni": [1.85, 1.87], "Al": [1.89, 1.89]}, "next_atom_beyond_those_A": 2.44, "Voronoi_volume_A3": 9.1}, "top_over_its_two_ends_eV": {"r²SCAN": [0.26, 1.43]}, "top_over_the_lowest_form_eV": {"r²SCAN": 1.81}}, {"hop": 5, "between_forms": ["F", "B"], "atoms_that_move_A": [["C", 2.92]], "C_at_the_top": {"height_A": 0.97, "neighbours_A": {"Ni": [1.84, 2.04], "Al": [2.0, 2.02, 2.3, 2.34]}, "next_atom_beyond_those_A": 2.69, "Voronoi_volume_A3": 9.1}, "top_over_its_two_ends_eV": {"r²SCAN": [0.33, 1.64]}, "top_over_the_lowest_form_eV": {"r²SCAN": 1.89}}], "lowest_route_along_[001]": {"hops_in_a_repeat": 2, "repeat_A": {"[001]": 2.86, "[1-30]": 0.0}, "highest_hop": 1, "migration_barrier_eV": {"r²SCAN": 0.54, "PBEsol": 0.55, "RPBE": 0.42}}, "lowest_route_along_[1-30]": {"hops_in_a_repeat": 6, "repeat_A": {"[001]": 2.86, "[1-30]": 9.06}, "highest_hop": 5, "migration_barrier_eV": {"r²SCAN": 1.89, "PBEsol": 1.84, "RPBE": 1.53}}}], "result": {"in the perfect crystal": {"migration_barrier_eV": {"r²SCAN": 0.43, "PBEsol": 0.42, "RPBE": 0.41}}, "along [001]": {"migration_barrier_eV": {"r²SCAN": 0.54, "PBEsol": 0.55, "RPBE": 0.42}}, "along [1-30]": {"migration_barrier_eV": {"r²SCAN": 1.89, "PBEsol": 1.84, "RPBE": 1.53}}, "segregation_energy_eV_negative_if_bound": {"r²SCAN": -2.0, "PBEsol": -1.95, "RPBE": -1.57}, "easiest_top_over_the_lowest_state_in_the_perfect_crystal_eV": {"r²SCAN": -1.46, "PBEsol": -1.4, "RPBE": -1.15}, "easiest_direction_less_the_perfect_crystal_eV": {"r²SCAN": 0.11, "PBEsol": 0.13, "RPBE": 0.01}, "agreement": "In r²SCAN and PBEsol the migration barrier is higher along the boundary. In RPBE the difference is within 0.05 eV of zero. They span 0.12 eV, or 92% of the largest.", "with_the_segregation_energy_counted": {"about": "That difference plus the segregation energy is the change in the activation energy of the flux that this defect carries, while it's dilute and in equilibrium with the perfect crystal. A strongly bound one soon fills its sites, and then gains less. Another defect may carry more.", "easiest_direction_less_the_perfect_crystal_eV": {"r²SCAN": -1.89, "PBEsol": -1.82, "RPBE": -1.56}, "agreement": "The methods agree on the sign. In r²SCAN, PBEsol and RPBE that flux has a lower activation energy along the boundary. They span 0.33 eV, or 17% of the largest."}, "log10_rates": {"about": "The common logarithm of (kT/h) exp(−E/kT), per second, with that migration barrier as E. The prefactor is assumed, and entropies and correlation are left out, so it may be off by a few powers of ten. It's for a defect that is already there.", "at_100_C": {"easiest direction": {"r²SCAN": 5.6, "PBEsol": 5.5, "RPBE": 7.2, "spread": 1.7}, "perfect crystal": {"r²SCAN": 7.1, "PBEsol": 7.2, "RPBE": 7.4, "spread": 0.3}}, "at_400_C": {"easiest direction": {"r²SCAN": 9.1, "PBEsol": 9.0, "RPBE": 10.0, "spread": 1.0}, "perfect crystal": {"r²SCAN": 9.9, "PBEsol": 10.0, "RPBE": 10.1, "spread": 0.2}}}}, "structures": {"of": "C as an interstitial, at the boundary, relaxed in r²SCAN", "cell_A": [[8.5913, 0.0, 0.0], [0.0, 9.056, 0.0], [0.0, 0.0, 26.1439]], "boundary_at_z_A": 13.07, "symbols": "Al Ni Ni Al Al Al Al Ni Al Ni Ni Al Al Al Al Ni Al Ni Ni Al Al Al Al Ni Ni Al Ni Ni Al Ni Al Al Ni Al Ni Ni Al Al Ni Al Ni Ni Al Ni Al Al Ni Al Ni Ni Al Al Ni Al Ni Ni Al Ni Al Al Ni Al Ni Ni Al Al Ni Al Ni Ni Al Ni Ni Al Ni Ni Al Ni Al Al Ni Al Ni Ni Al Al Ni Al Ni Ni Al Ni Al Al Ni Al Ni Ni Al Al Ni Al Ni Ni Al Ni Al Al Ni Al Ni Ni Al Al Ni Al Ni Ni Al Ni Ni Al Ni Ni Al Ni Al Al Ni Al Ni Ni Al Al Ni Al Ni Ni Al Ni Al Al Ni Al Ni Ni Al Al Ni Al Ni Ni Al Ni Al Al Ni Al Ni Ni Al Al Ni Al Ni Ni Al Ni C", "lowest_form_A": [[1.43, 5.4, 0.0], [0.0, 1.01, 0.0], [0.0, 7.2, 1.18], [1.43, 2.71, 1.27], [1.43, 0.0, 1.85], [1.43, 0.0, 24.29], [1.43, 2.71, 24.87], [0.0, 7.2, 24.96], [4.3, 5.4, 0.0], [2.86, 1.01, 0.0], [2.86, 7.2, 1.18], [4.3, 2.71, 1.27], [4.3, 0.0, 1.85], [4.3, 0.0, 24.29], [4.3, 2.71, 24.87], [2.86, 7.2, 24.96], [7.16, 5.4, 0.0], [5.73, 1.01, 0.0], [5.73, 7.2, 1.18], [7.16, 2.71, 1.27], [7.16, 0.0, 1.85], [7.16, 0.0, 24.29], [7.16, 2.71, 24.87], [5.73, 7.2, 24.96], [0.0, 4.57, 2.0], [1.43, 6.34, 2.91], [0.0, 1.77, 2.96], [0.0, 8.17, 3.74], [1.43, 3.62, 3.84], [0.0, 5.44, 4.72], [1.43, 0.89, 4.73], [1.43, 7.26, 5.58], [0.0, 2.69, 5.66], [1.43, 4.52, 6.53], [-0.0, -0.01, 6.51], [-0.0, 6.34, 7.39], [1.43, 1.78, 7.46], [1.43, 8.15, 8.3], [-0.01, 3.6, 8.34], [1.43, 5.41, 9.21], [-0.01, 0.88, 9.3], [-0.01, 7.25, 10.06], [1.43, 2.72, 10.12], [0.01, 4.47, 11.07], [1.44, 8.99, 11.04], [1.44, 6.36, 11.79], [0.09, 1.78, 11.9], [1.44, 3.74, 13.07], [0.09, 8.2, 13.07], [0.09, 1.78, 14.25], [1.44, 6.36, 14.36], [1.44, 8.99, 15.11], [0.01, 4.47, 15.08], [1.44, 2.72, 16.03], [-0.01, 7.25, 16.08], [-0.01, 0.88, 16.85], [1.44, 5.42, 16.94], [-0.01, 3.6, 17.81], [1.44, 8.15, 17.85], [1.44, 1.78, 18.69], [-0.0, 6.34, 18.76], [1.44, 4.52, 19.62], [-0.0, -0.01, 19.63], [0.0, 2.7, 20.48], [1.43, 7.26, 20.56], [1.43, 0.89, 21.42], [0.0, 5.44, 21.42], [1.43, 3.62, 22.3], [0.0, 8.17, 22.41], [0.0, 1.77, 23.18], [1.43, 6.34, 23.23], [0.0, 4.57, 24.14], [2.86, 4.57, 2.0], [4.3, 6.34, 2.91], [2.86, 1.77, 2.96], [2.86, 8.17, 3.73], [4.3, 3.62, 3.84], [2.86, 5.44, 4.72], [4.3, 0.89, 4.72], [4.3, 7.26, 5.58], [2.87, 2.69, 5.66], [4.3, 4.52, 6.53], [2.87, -0.01, 6.51], [2.87, 6.34, 7.39], [4.3, 1.78, 7.46], [4.3, 8.16, 8.31], [2.88, 3.6, 8.34], [4.3, 5.41, 9.22], [2.88, 0.88, 9.3], [2.88, 7.25, 10.06], [4.29, 2.7, 10.17], [2.86, 4.47, 11.07], [4.32, 9.04, 11.16], [4.29, 6.36, 11.8], [2.78, 1.78, 11.9], [4.28, 3.61, 13.07], [2.78, 8.21, 13.07], [2.78, 1.78, 14.25], [4.29, 6.36, 14.35], [4.32, 9.04, 14.99], [2.87, 4.47, 15.07], [4.29, 2.7, 15.98], [2.88, 7.26, 16.08], [2.88, 0.88, 16.85], [4.3, 5.41, 16.93], [2.88, 3.6, 17.81], [4.31, 8.15, 17.84], [4.3, 1.78, 18.69], [2.87, 6.34, 18.76], [4.3, 4.52, 19.62], [2.87, -0.01, 19.63], [2.87, 2.7, 20.48], [4.3, 7.26, 20.56], [4.3, 0.89, 21.42], [2.86, 5.44, 21.42], [4.3, 3.62, 22.3], [2.86, 8.17, 22.41], [2.86, 1.77, 23.18], [4.3, 6.34, 23.23], [2.86, 4.57, 24.14], [5.73, 4.57, 2.0], [7.16, 6.34, 2.91], [5.73, 1.77, 2.96], [5.73, 8.17, 3.73], [7.16, 3.62, 3.84], [5.73, 5.44, 4.72], [7.16, 0.89, 4.72], [7.16, 7.26, 5.58], [5.73, 2.69, 5.66], [7.16, 4.52, 6.53], [5.73, -0.01, 6.51], [5.73, 6.34, 7.39], [7.16, 1.78, 7.46], [7.16, 8.16, 8.31], [5.73, 3.6, 8.35], [7.16, 5.41, 9.22], [5.73, 0.89, 9.3], [5.73, 7.26, 10.09], [7.17, 2.7, 10.17], [5.73, 4.47, 11.08], [7.14, 9.04, 11.16], [7.17, 6.36, 11.8], [5.73, 1.83, 11.89], [7.18, 3.61, 13.07], [5.73, 8.06, 13.07], [5.73, 1.84, 14.26], [7.17, 6.36, 14.35], [7.14, 9.04, 14.99], [5.73, 4.47, 15.07], [7.17, 2.7, 15.98], [5.73, 7.26, 16.06], [5.73, 0.89, 16.84], [7.16, 5.41, 16.93], [5.73, 3.6, 17.8], [7.16, 8.15, 17.84], [7.16, 1.78, 18.69], [5.73, 6.34, 18.76], [7.16, 4.52, 19.62], [5.73, -0.01, 19.63], [5.73, 2.69, 20.48], [7.16, 7.26, 20.56], [7.16, 0.89, 21.42], [5.73, 5.44, 21.42], [7.16, 3.62, 22.3], [5.73, 8.17, 22.41], [5.73, 1.77, 23.18], [7.16, 6.34, 23.23], [5.73, 4.57, 24.14], [1.44, 0.78, 13.07]], "top_of_the_easiest_route_A": [[1.43, 5.4, 0.0], [0.0, 1.01, 0.0], [0.0, 7.2, 1.18], [1.43, 2.71, 1.27], [1.43, 0.0, 1.85], [1.43, 0.0, 24.29], [1.43, 2.71, 24.87], [0.0, 7.2, 24.96], [4.3, 5.4, 0.0], [2.86, 1.01, 0.0], [2.86, 7.2, 1.18], [4.3, 2.71, 1.27], [4.3, 0.0, 1.85], [4.3, 0.0, 24.29], [4.3, 2.71, 24.87], [2.86, 7.2, 24.96], [7.16, 5.4, 0.0], [5.73, 1.01, 0.0], [5.73, 7.2, 1.18], [7.16, 2.71, 1.27], [7.16, 0.0, 1.85], [7.16, 0.0, 24.29], [7.16, 2.71, 24.87], [5.73, 7.2, 24.96], [0.0, 4.57, 2.01], [1.43, 6.34, 2.91], [0.0, 1.77, 2.97], [0.0, 8.17, 3.74], [1.43, 3.62, 3.85], [0.0, 5.44, 4.72], [1.44, 0.89, 4.73], [1.44, 7.26, 5.58], [-0.0, 2.69, 5.67], [1.43, 4.52, 6.53], [-0.0, -0.01, 6.51], [-0.0, 6.35, 7.38], [1.43, 1.78, 7.47], [1.43, 8.15, 8.32], [-0.01, 3.61, 8.32], [1.44, 5.43, 9.2], [-0.0, 0.87, 9.36], [-0.0, 7.26, 10.11], [1.46, 2.73, 10.09], [0.0, 4.47, 11.02], [1.43, 9.02, 11.16], [1.45, 6.3, 11.79], [0.1, 1.97, 11.88], [1.46, 3.75, 13.07], [0.04, 7.87, 13.07], [0.1, 1.97, 14.26], [1.46, 6.3, 14.36], [1.43, 9.02, 14.99], [0.0, 4.47, 15.13], [1.46, 2.73, 16.06], [-0.0, 7.26, 16.03], [-0.0, 0.87, 16.79], [1.44, 5.43, 16.95], [-0.01, 3.61, 17.82], [1.43, 8.15, 17.82], [1.43, 1.78, 18.67], [-0.0, 6.35, 18.76], [1.44, 4.52, 19.62], [0.0, -0.01, 19.63], [0.0, 2.69, 20.47], [1.44, 7.26, 20.56], [1.44, 0.89, 21.41], [0.0, 5.44, 21.42], [1.43, 3.62, 22.3], [0.0, 8.17, 22.41], [0.0, 1.77, 23.18], [1.43, 6.34, 23.23], [0.0, 4.57, 24.14], [2.86, 4.57, 2.01], [4.3, 6.34, 2.91], [2.86, 1.77, 2.97], [2.87, 8.17, 3.73], [4.3, 3.62, 3.85], [2.87, 5.44, 4.72], [4.3, 0.89, 4.74], [4.3, 7.26, 5.58], [2.87, 2.69, 5.68], [4.3, 4.53, 6.52], [2.86, -0.01, 6.53], [2.87, 6.35, 7.39], [4.3, 1.78, 7.47], [4.3, 8.15, 8.33], [2.88, 3.62, 8.32], [4.3, 5.43, 9.21], [2.87, 0.87, 9.33], [2.87, 7.28, 10.1], [4.3, 2.7, 10.15], [2.88, 4.47, 11.05], [4.29, 9.05, 11.22], [4.3, 6.34, 11.8], [2.84, 1.86, 11.88], [4.3, 3.64, 13.07], [2.86, 8.04, 13.07], [2.84, 1.86, 14.26], [4.3, 6.34, 14.35], [4.3, 9.05, 14.92], [2.88, 4.47, 15.1], [4.3, 2.7, 16.0], [2.87, 7.28, 16.04], [2.87, 0.87, 16.82], [4.3, 5.43, 16.93], [2.88, 3.62, 17.82], [4.3, 8.15, 17.82], [4.3, 1.78, 18.67], [2.87, 6.35, 18.76], [4.3, 4.53, 19.62], [2.86, -0.01, 19.61], [2.87, 2.69, 20.47], [4.3, 7.26, 20.56], [4.3, 0.89, 21.41], [2.87, 5.44, 21.42], [4.3, 3.62, 22.3], [2.87, 8.17, 22.41], [2.86, 1.77, 23.18], [4.3, 6.34, 23.23], [2.86, 4.57, 24.14], [5.73, 4.57, 2.01], [7.16, 6.34, 2.91], [5.73, 1.76, 2.97], [5.73, 8.17, 3.73], [7.16, 3.62, 3.85], [5.73, 5.44, 4.72], [7.16, 0.89, 4.73], [7.16, 7.26, 5.58], [5.73, 2.69, 5.67], [7.16, 4.52, 6.53], [5.73, -0.01, 6.53], [5.73, 6.36, 7.39], [7.16, 1.78, 7.48], [7.17, 8.16, 8.33], [5.73, 3.6, 8.34], [7.15, 5.43, 9.21], [5.73, 0.87, 9.34], [5.72, 7.28, 10.11], [7.15, 2.7, 10.15], [5.72, 4.47, 11.06], [7.16, 9.04, 11.23], [7.15, 6.31, 11.8], [5.72, 1.85, 11.89], [7.17, 3.64, 13.07], [5.73, 8.05, 13.07], [5.72, 1.85, 14.26], [7.15, 6.31, 14.35], [7.16, 9.04, 14.92], [5.72, 4.47, 15.09], [7.15, 2.71, 16.0], [5.72, 7.28, 16.04], [5.73, 0.87, 16.81], [7.15, 5.43, 16.94], [5.73, 3.6, 17.81], [7.17, 8.16, 17.81], [7.16, 1.78, 18.67], [5.73, 6.36, 18.76], [7.16, 4.52, 19.62], [5.73, -0.01, 19.61], [5.73, 2.69, 20.47], [7.16, 7.26, 20.56], [7.16, 0.89, 21.41], [5.73, 5.44, 21.43], [7.16, 3.62, 22.3], [5.73, 8.17, 22.41], [5.73, 1.77, 23.18], [7.16, 6.34, 23.23], [5.73, 4.57, 24.14], [0.66, 0.62, 13.08]]}, "run_times": ["search for forms and paths on the learned potential PET-MAD (169 atoms): 1,648 s on 16 vCPUs (AMD EPYC).", "r²SCAN relaxations of forms, paths and saddles in the DFT code, 23 runs (129 to 169 atoms): 68 to 9,303 s each on 8 vCPUs (AMD EPYC, Intel Xeon).", "search for forms and paths on the learned potential PET-MAD, 13 runs (129 to 169 atoms): 3 to 452 s each on 8 vCPUs (AMD EPYC, Intel Xeon).", "r²SCAN single point, with a search for lower electronic states, in the DFT code, 11 runs (169 atoms): 42 to 60 s each on one H100.", "PBEsol stresses of the perfect crystal, for its lattice, in the DFT code (2 atoms): 5 s on 16 vCPUs (AMD EPYC).", "PBEsol single point, with a search for lower electronic states, in the DFT code, 5 runs (129 to 169 atoms): 22 to 25 s each on one H100.", "RPBE stresses of the perfect crystal, for its lattice, in the DFT code (2 atoms): 7 s on 16 vCPUs (AMD EPYC).", "RPBE single point, with a search for lower electronic states, in the DFT code, 5 runs (129 to 169 atoms): 19 to 34 s each on one H100.", "r²SCAN single point, with a search for lower electronic states, in the DFT code, 2 runs (128 to 168 atoms): 32 to 44 s each on one H200.", "PBEsol single point, with a search for lower electronic states, in the DFT code (168 atoms): 455 s on 16 vCPUs (Intel Xeon).", "RPBE single point, with a search for lower electronic states, in the DFT code (168 atoms): 301 s on 16 vCPUs (AMD EPYC).", "r²SCAN single point, with a search for lower electronic states, in the DFT code, 3 runs (129 atoms): 218 to 463 s each on 16 vCPUs (AMD EPYC 9R45, Intel Xeon).", "PBEsol single point, with a search for lower electronic states, in the DFT code (128 atoms): 17 s on one H200.", "RPBE single point, with a search for lower electronic states, in the DFT code (128 atoms): 20 s on one H200."]}